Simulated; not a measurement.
{"material": "Fm-3m ZrN(100) on Fm-3m PbS(100)", "family": "metals on semiconductors and insulators", "design": {"substrate": "PbS", "film": "ZrN", "fit": 1}, "method": "One abrupt interface between two stoichiometric slabs in vacuum, at 0 K, with the film strained to the substrate. Indices are on the axes of each space group's standard setting. Each crystal was relaxed beforehand in r²SCAN+rVV10 in VASP. The learned potential PET-MAD ranked its faces and endings, and with D3 chose the arrangement, and but for magnetic metals and some other magnets set the film's thinning and inner displacements and each slab's far face, which DFT holds as they are. r²SCAN+rVV10 in our DFT code (PAW, 480 eV, dipole correction) relaxed up to 6 Å on each side of the interface, and the same atoms of each slab alone, for up to three pairs of endings. The values are those of the pair with the highest work of separation less the cost of its two cuts, which is the potential's less what the bare slabs gain in DFT. Band edges are those of the unstrained bulk crystals in HSE06, plus any spin–orbit shift, lined up by the atoms' potentials in each slab's middle, and followed to the interface along any field there. The spin–orbit shifts of PbS are HSE06's own, on that build. They're how far the whole zone's edges move, against the mean potential, when the coupling is turned on.", "check_against_measurements": {"summary": "The barriers were compared with published measurements on 249 pairs, whatever face was measured and with a pair's two barriers related by its measured gap, and were 0.45 eV off for electrons and 0.53 for holes (root mean square), with the largest misses on wide gaps. Their differences between two substrates under one metal beat predicting none, though for electrons only narrowly without the gaps of over 5 eV, but those between two metals on one substrate didn't: they were 0.44 eV off against 0.38, though 70% of those measured at 0.2 eV or more had the right sign. The works were compared with those of 62 pairs, mostly from liquid drops on ceramics or glass and then raised by 28% (the median by which the solid metals' calculated surface energies exceed their liquids' measured surface tensions), and were 0.76 J/m² too high on average, most of all on nitrides, SiC and diamond, and their differences were worse than predicting none (1.04 against 0.54 J/m²). The dipole is unchecked. Where two metals' barriers were calculated to differ by 0.65 eV or more, the measured difference was typically a third of that, so a ranking of metals is the calculation's, and may not hold in real contacts. The 25 electron barriers that were calculated at 0.6 eV or less, with 1.5 eV or more for holes, were 0.5 eV too low on average. About a fifth of the library was added after this comparison: most of its magnets, ordered alloys and semimetals, every crystal of over 24 atoms, and those with Pr, Nd or a noble gas. Eleven electron barriers with those metals, seven of them Cr's, were then 0.77 eV off, or 0.43 without Cr on BN, which was 2.2 eV too low. Three more were stopped unfinished.", "properties": {"electron barrier": {"bar": "missed, with an error in a change of substrate of 0.63 eV, against a bar of 0.40 and 1.31 for predicting no change", "least_change_taken_as_resolved": "0.65 eV"}, "hole barrier": {"bar": "missed, with an error in a change of substrate of 0.80 eV, against a bar of 0.40 and 1.71 for predicting no change", "least_change_taken_as_resolved": "0.8 eV"}}, "failed": {"a barrier's change between two metals on one substrate": "an error of 0.44 eV, against a bar of 0.40 and 0.38 for predicting no change", "work of separation": "an error in a change of 1.04 J/m², against a bar of 0.45 and 0.54 for predicting no change"}}, "known_limit": "Against measurements of liquid metals on crystals with a gap, this method's works of separation did worse than predicting no change. They are those of ideal, clean faces, and can be many times the measured ones, above all on diamond, SiC and nitrides. Our DFT code often warns that a k-mesh, which is shifted off Γ, lacks the crystal's symmetry. For 107 bulk crystals with that warning, the HSE06 gaps were within 0.1 eV of VASP's. Its effect on the slabs is untested.", "warnings": ["Nothing tests how far the two crystals would react in time, or whether this interface could be grown. Other faces, endings or oxygen contents can give very different values."], "caution": "Some of these results are doubtful; see the notes after them.", "substrate": {"formula": "PbS", "space_group": "Fm-3m", "lattice_lengths_A": [5.944, 5.944, 5.944], "face": "(100)", "cells_in_the_ending": 1, "outer_planes_before_relaxing": "PbS, PbS at 3.0 Å", "on_the_relaxed_bare_face": "each element's outermost atom lies at a depth of 0.0 Å for Pb and 0.0 Å for S", "hse06_gap_eV": 0.3, "r2scan_rvv10_gap_without_spin_orbit_coupling_eV": 0.59, "spin_orbit_coupling_included": true, "bare_ionisation_energy_eV": 4.4, "bare_electron_affinity_eV": 4.1}, "film": {"formula": "ZrN", "space_group": "Fm-3m", "lattice_lengths_A": [4.58, 4.58, 4.58], "face": "(100)", "cells_in_the_ending": 1, "outer_planes_before_relaxing": "ZrN, ZrN at 2.3 Å", "on_the_relaxed_bare_face": "each element's outermost atom lies at a depth of 0.0 Å for N and 0.1 Å for Zr", "note": "The lattice lengths are the unstrained crystal's, and the bare levels the strained film's.", "bare_work_function_eV": 2.16}, "fit": "8 cells of ZrN(100) on 5 of PbS(100), with [010] along [01-3], in 88.3 Å² and 176 atoms; the film is strained by +2.6% and +2.6% in the plane and −0.7% along its normal", "values": {"electron_barrier_eV": null, "hole_barrier_eV": null, "work_of_separation_J_per_m2": 0.91, "shortest_distance_across_A": 2.87, "interface_dipole_eV": null}, "standard_errors": {"electron_barrier_eV": null, "hole_barrier_eV": null, "interface_dipole_eV": null}, "definitions": {"electron_barrier_eV": "The substrate's conduction edge less the Fermi level.", "hole_barrier_eV": "The Fermi level less the substrate's valence edge.", "work_of_separation_J_per_m2": "The energy to part the interface into two relaxed slabs, with the film still strained.", "shortest_distance_across_A": "The shortest distance between an atom of the substrate and one of the film.", "interface_dipole_eV": "How far joining raises the film's levels against the substrate's, from where a common vacuum level puts them.", "standard_errors": "Rough allowances for tied endings, a field in a slab, charge in r²SCAN's bands or a semimetal's gap on the k-mesh. They aren't statistical, and leave out the method's own error."}, "search": ["the learned potential PET-MAD, with D3's dispersion, relaxed 32 placings, and has a work of separation of 0.88 J/m² for this one", "PbS ends, before relaxing and in one cell of its face, in PbS, PbS at 3.0 Å", "ZrN ends, before relaxing and in one cell of its face, in ZrN, ZrN at 2.3 Å"], "other_endings": [], "bonding": "shortest distance across 2.87 Å (Zr–S, the film's atom first); contacts within 1.17 times their covalent radii and 0.7 Å of both atoms' shortest: Zr–S 4.5 per nm² at 2.87–2.88 Å, Zr–Pb 4.5 per nm² at 3.30 Å", "structure": {"cell_A": [[4.203, 8.407, 0.0], [-8.407, 4.203, 0.0], [0.0, 0.0, 50.4]], "symbols": "Pb S Pb S Pb S Pb S Pb S Pb S Pb S Pb S Pb S Pb S Pb S Pb S Pb S Pb S Pb S Pb S Pb S Pb S Pb S Pb S Pb S Pb S Pb S Pb S Pb S Pb S Pb S Pb S Pb S Pb S Pb S Pb S Pb S Pb S Pb S Pb S Pb S Pb S Pb S Pb S Zr N Zr N Zr N Zr N Zr N Zr N Zr N Zr N Zr N Zr N Zr N Zr N Zr N Zr N Zr N Zr N Zr N Zr N Zr N Zr N Zr N Zr N Zr N Zr N Zr N Zr N Zr N Zr N Zr N Zr N Zr N Zr N Zr N Zr N Zr N Zr N Zr N Zr N Zr N Zr N Zr N Zr N Zr N Zr N Zr N Zr N Zr N Zr N", "substrate_atoms": 80, "positions_from_the_learned_potential_A": [[-2.1, 6.31, 7.64], [-4.2, 4.21, 7.69], [-4.2, 4.2, 10.46], [-2.1, 6.3, 10.42], [-2.1, 6.3, 13.57], [-4.2, 4.2, 13.57], [-4.2, 4.2, 16.54], [-2.1, 6.3, 16.54], [-2.1, 6.3, 19.52], [-4.2, 4.2, 19.52], [-4.2, 4.2, 22.49], [-2.1, 6.3, 22.49], [-2.11, 6.28, 25.44], [-4.18, 4.21, 25.58], [-4.06, 4.03, 28.36], [-2.16, 6.16, 28.53], [-2.1, 10.51, 7.64], [-4.2, 8.41, 7.69], [-4.2, 8.4, 10.46], [-2.1, 10.51, 10.42], [-2.1, 10.51, 13.57], [-4.2, 8.41, 13.57], [-4.2, 8.41, 16.54], [-2.1, 10.51, 16.54], [-2.1, 10.51, 19.52], [-4.2, 8.41, 19.52], [-4.2, 8.41, 22.49], [-2.1, 10.51, 22.49], [-2.1, 10.51, 25.46], [-4.21, 8.39, 25.57], [-4.33, 8.56, 28.36], [-2.1, 10.51, 28.18], [-6.3, 6.31, 7.64], [-8.4, 4.21, 7.69], [-4.2, 12.61, 10.46], [-6.3, 6.3, 10.42], [-6.3, 6.3, 13.57], [0.0, 0.0, 13.57], [0.0, 0.0, 16.54], [-6.3, 6.3, 16.54], [-6.3, 6.3, 19.52], [0.0, 0.0, 19.52], [0.0, 0.0, 22.49], [-6.3, 6.3, 22.49], [-6.3, 6.33, 25.44], [-0.01, 0.01, 25.57], [-8.23, 4.33, 28.36], [-6.25, 6.43, 28.53], [2.11, 6.31, 7.64], [0.01, 4.21, 7.69], [0.0, 4.2, 10.46], [2.11, 6.3, 10.42], [2.1, 6.3, 13.57], [0.0, 4.2, 13.57], [0.0, 4.2, 16.54], [2.1, 6.3, 16.54], [2.1, 6.3, 19.52], [0.0, 4.2, 19.52], [0.0, 4.2, 22.49], [2.1, 6.3, 22.49], [2.07, 6.31, 25.44], [0.0, 4.2, 25.44], [-0.0, 4.19, 28.38], [1.96, 6.35, 28.53], [-2.1, 2.1, 7.64], [0.01, 8.41, 7.69], [0.0, 8.4, 10.46], [-2.1, 2.1, 10.42], [-2.1, 2.1, 13.57], [0.0, 8.41, 13.57], [0.0, 8.41, 16.54], [-2.1, 2.1, 16.54], [-2.1, 2.1, 19.52], [0.0, 8.41, 19.52], [0.0, 8.41, 22.49], [-2.1, 2.1, 22.49], [-2.08, 2.09, 25.44], [0.02, 8.39, 25.57], [-0.16, 8.26, 28.36], [-1.97, 2.02, 28.53], [0.01, 4.18, 42.58], [1.06, 6.28, 42.76], [-2.1, 5.23, 40.42], [0.01, 4.18, 40.45], [0.0, 4.18, 38.16], [-1.05, 2.08, 38.16], [-2.1, 5.23, 35.88], [0.0, 4.18, 35.88], [0.0, 4.18, 33.56], [-2.09, 5.24, 33.54], [-2.12, 5.34, 31.31], [0.0, 4.18, 31.2], [2.11, 8.38, 42.58], [-1.04, 2.08, 42.76], [0.01, 9.43, 40.42], [2.11, 8.38, 40.45], [2.11, 8.38, 38.16], [1.06, 6.28, 38.16], [0.0, 9.43, 35.88], [2.11, 8.38, 35.88], [2.11, 8.38, 33.62], [0.01, 9.44, 33.59], [-0.02, 9.45, 31.47], [2.11, 8.38, 31.37], [-7.35, 5.23, 42.58], [-6.3, 7.33, 42.76], [-1.05, 2.08, 40.42], [-7.35, 5.23, 40.45], [-7.35, 5.23, 38.16], [-4.2, 11.54, 38.16], [-1.05, 2.08, 35.88], [-7.35, 5.23, 35.88], [-7.39, 5.26, 33.61], [-1.06, 2.09, 33.53], [-1.16, 2.06, 31.31], [-7.36, 5.19, 31.35], [-4.2, 6.28, 42.58], [-3.14, 8.38, 42.76], [-6.3, 7.33, 40.42], [-4.2, 6.28, 40.45], [-4.2, 6.28, 38.16], [-5.25, 4.18, 38.16], [-6.3, 7.33, 35.88], [-4.2, 6.28, 35.88], [-4.2, 6.28, 33.62], [-6.31, 7.32, 33.53], [-6.28, 7.23, 31.31], [-4.2, 6.28, 31.37], [-5.25, 9.43, 42.58], [-4.19, 11.54, 42.76], [1.06, 6.28, 40.42], [-5.25, 9.43, 40.45], [-5.25, 9.43, 38.16], [-6.3, 7.33, 38.16], [1.06, 6.28, 35.88], [-5.25, 9.43, 35.88], [-5.28, 9.4, 33.61], [1.07, 6.27, 33.54], [1.16, 6.3, 31.31], [-5.21, 9.42, 31.36], [-2.1, 10.49, 42.58], [-5.25, 4.18, 42.76], [-4.2, 11.54, 40.42], [-2.1, 10.48, 40.45], [-2.1, 10.48, 38.16], [-3.15, 8.38, 38.16], [-4.2, 11.54, 35.88], [-2.1, 10.48, 35.88], [-2.1, 10.48, 33.66], [-4.2, 11.53, 33.59], [-4.17, 11.51, 31.47], [-2.09, 10.48, 31.4], [-3.15, 3.13, 42.58], [-2.09, 5.23, 42.76], [-5.25, 4.18, 40.42], [-3.15, 3.13, 40.45], [-3.15, 3.13, 38.16], [0.0, 9.43, 38.16], [-5.25, 4.18, 35.88], [-3.15, 3.13, 35.88], [-3.11, 3.16, 33.61], [-5.25, 4.18, 33.59], [-5.27, 4.15, 31.47], [-3.18, 3.14, 31.36], [-1.04, 7.33, 42.58], [0.01, 9.44, 42.76], [-3.15, 8.38, 40.42], [-1.04, 7.33, 40.45], [-1.05, 7.33, 38.16], [-2.1, 5.23, 38.16], [-3.15, 8.38, 35.88], [-1.05, 7.33, 35.88], [-1.02, 7.3, 33.62], [-3.14, 8.38, 33.59], [-3.13, 8.4, 31.47], [-1.03, 7.37, 31.36]], "relaxed_positions_A": [[-2.1, 6.31, 7.64], [-4.2, 4.21, 7.69], [-4.2, 4.2, 10.46], [-2.1, 6.3, 10.42], [-2.1, 6.3, 13.57], [-4.2, 4.2, 13.57], [-4.2, 4.2, 16.54], [-2.1, 6.3, 16.54], [-2.1, 6.3, 19.52], [-4.2, 4.2, 19.52], [-4.2, 4.2, 22.49], [-2.1, 6.3, 22.49], [-2.12, 6.28, 25.44], [-4.19, 4.22, 25.5], [-4.09, 4.04, 28.36], [-2.16, 6.16, 28.57], [-2.1, 10.51, 7.64], [-4.2, 8.41, 7.69], [-4.2, 8.4, 10.46], [-2.1, 10.51, 10.42], [-2.1, 10.51, 13.57], [-4.2, 8.41, 13.57], [-4.2, 8.41, 16.54], [-2.1, 10.51, 16.54], [-2.1, 10.51, 19.52], [-4.2, 8.41, 19.52], [-4.2, 8.41, 22.49], [-2.1, 10.51, 22.49], [-2.1, 10.5, 25.45], [-4.21, 8.38, 25.51], [-4.31, 8.55, 28.36], [-2.1, 10.5, 28.2], [-6.3, 6.31, 7.64], [-8.4, 4.21, 7.69], [-4.2, 12.61, 10.46], [-6.3, 6.3, 10.42], [-6.3, 6.3, 13.57], [0.0, 0.0, 13.57], [0.0, 0.0, 16.54], [-6.3, 6.3, 16.54], [-6.3, 6.3, 19.52], [0.0, 0.0, 19.52], [0.0, 0.0, 22.49], [-6.3, 6.3, 22.49], [-6.28, 6.32, 25.44], [-0.02, 0.01, 25.5], [-8.25, 4.3, 28.36], [-6.24, 6.43, 28.57], [2.11, 6.31, 7.64], [0.01, 4.21, 7.69], [0.0, 4.2, 10.46], [2.11, 6.3, 10.42], [2.1, 6.3, 13.57], [0.0, 4.2, 13.57], [0.0, 4.2, 16.54], [2.1, 6.3, 16.54], [2.1, 6.3, 19.52], [0.0, 4.2, 19.52], [0.0, 4.2, 22.49], [2.1, 6.3, 22.49], [2.08, 6.33, 25.44], [0.0, 4.2, 25.43], [0.0, 4.19, 28.32], [1.97, 6.36, 28.57], [-2.1, 2.1, 7.64], [0.01, 8.41, 7.69], [0.0, 8.4, 10.46], [-2.1, 2.1, 10.42], [-2.1, 2.1, 13.57], [0.0, 8.41, 13.57], [0.0, 8.41, 16.54], [-2.1, 2.1, 16.54], [-2.1, 2.1, 19.52], [0.0, 8.41, 19.52], [0.0, 8.41, 22.49], [-2.1, 2.1, 22.49], [-2.08, 2.07, 25.44], [0.02, 8.39, 25.5], [-0.15, 8.29, 28.36], [-1.97, 2.03, 28.57], [0.01, 4.18, 42.57], [1.06, 6.28, 42.75], [-2.1, 5.23, 40.4], [0.01, 4.18, 40.44], [0.0, 4.18, 38.14], [-1.05, 2.08, 38.14], [-2.1, 5.23, 35.87], [0.0, 4.18, 35.87], [0.0, 4.18, 33.6], [-2.09, 5.25, 33.5], [-2.12, 5.32, 31.32], [0.0, 4.18, 31.28], [2.11, 8.38, 42.57], [-1.04, 2.08, 42.75], [0.0, 9.43, 40.4], [2.11, 8.38, 40.44], [2.11, 8.38, 38.14], [1.05, 6.28, 38.14], [0.0, 9.44, 35.87], [2.11, 8.38, 35.87], [2.11, 8.38, 33.64], [0.0, 9.44, 33.55], [-0.02, 9.45, 31.44], [2.11, 8.38, 31.4], [-7.35, 5.23, 42.57], [-6.3, 7.33, 42.75], [-1.05, 2.08, 40.4], [-7.35, 5.23, 40.44], [-7.35, 5.23, 38.14], [-4.2, 11.54, 38.14], [-1.05, 2.08, 35.87], [-7.35, 5.23, 35.87], [-7.39, 5.27, 33.64], [-1.06, 2.08, 33.5], [-1.13, 2.06, 31.32], [-7.36, 5.22, 31.4], [-4.2, 6.28, 42.57], [-3.14, 8.39, 42.75], [-6.3, 7.33, 40.4], [-4.2, 6.28, 40.44], [-4.2, 6.28, 38.14], [-5.25, 4.18, 38.14], [-6.3, 7.33, 35.87], [-4.2, 6.28, 35.87], [-4.2, 6.28, 33.64], [-6.31, 7.32, 33.5], [-6.28, 7.25, 31.32], [-4.2, 6.28, 31.4], [-5.25, 9.44, 42.57], [-4.2, 11.54, 42.75], [1.06, 6.28, 40.4], [-5.25, 9.43, 40.44], [-5.25, 9.44, 38.14], [-6.3, 7.33, 38.14], [1.05, 6.28, 35.87], [-5.25, 9.44, 35.87], [-5.29, 9.4, 33.64], [1.07, 6.28, 33.5], [1.14, 6.31, 31.32], [-5.24, 9.42, 31.4], [-2.1, 10.49, 42.57], [-5.25, 4.18, 42.75], [-4.2, 11.54, 40.4], [-2.1, 10.49, 40.44], [-2.1, 10.49, 38.14], [-3.15, 8.38, 38.14], [-4.2, 11.54, 35.87], [-2.1, 10.49, 35.87], [-2.1, 10.49, 33.67], [-4.2, 11.53, 33.55], [-4.17, 11.52, 31.44], [-2.1, 10.49, 31.42], [-3.15, 3.13, 42.57], [-2.09, 5.23, 42.75], [-5.25, 4.18, 40.4], [-3.15, 3.13, 40.44], [-3.15, 3.13, 38.14], [0.0, 9.44, 38.14], [-5.25, 4.18, 35.87], [-3.15, 3.13, 35.87], [-3.11, 3.16, 33.64], [-5.25, 4.18, 33.55], [-5.27, 4.15, 31.44], [-3.16, 3.14, 31.4], [-1.05, 7.33, 42.57], [0.01, 9.44, 42.75], [-3.15, 8.38, 40.4], [-1.05, 7.33, 40.44], [-1.05, 7.33, 38.14], [-2.1, 5.23, 38.14], [-3.15, 8.38, 35.87], [-1.05, 7.33, 35.87], [-1.01, 7.3, 33.64], [-3.14, 8.38, 33.55], [-3.13, 8.41, 31.44], [-1.03, 7.35, 31.4]], "largest_force_eV_per_A": 0.039}, "notes_on_the_results": {"warnings": ["Spin–orbit coupling may close or invert PbS's gap, so its edges may be out by a few tenths of an eV.", "The Fermi level has reached r²SCAN's own conduction band, whose carriers hold it back, so the barriers are less sure. The edges are read just behind the relaxed atoms.", "The comparison with measurements had no search of the whole zone, and took every spin–orbit shift from r²SCAN, so it doesn't test how the edges of PbS are found here."], "why_null": "Values of electron_barrier_eV, hole_barrier_eV and interface_dipole_eV that aren't known to be sound are left out."}, "run_times": ["structure search with the learned potential PET-MAD and D3 (176 atoms): 311 s on 16 vCPUs (AMD EPYC).", "r²SCAN+rVV10 potentials and edges of a bulk crystal in our DFT code (2 atoms): 5 s on 16 vCPUs (AMD EPYC).", "HSE06 band edges of a bulk crystal in our DFT code (2 atoms): 8 s on 16 vCPUs (AMD EPYC).", "r²SCAN+rVV10 relaxation of a slab in our DFT code, 3 runs (80 to 176 atoms): 26 to 459 s each on 16 vCPUs (AMD EPYC, Intel Xeon).", "r²SCAN+rVV10 single point of a slab in our DFT code (176 atoms): 350 s on 60 vCPUs (Intel Xeon).", "r²SCAN+rVV10 single point of a slab in our DFT code, 2 runs (80 to 96 atoms): 62 to 190 s each on 16 vCPUs (AMD EPYC, Intel Xeon).", "HSE06 band edges of PbS, at listed points and over the zone, in our DFT code (2 atoms): 9 s on 16 vCPUs (AMD EPYC).", "HSE06 band edges of PbS over the zone, without and with spin–orbit coupling, each started from r²SCAN, in our DFT code (2 atoms): 54 s on 16 vCPUs (Intel Xeon)."]}